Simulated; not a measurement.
{"material": "P2₁/c Pd₇Se₂(10-1) on Pbca ZnAs(100)", "family": "metals on semiconductors and insulators", "design": {"substrate": "ZnAs", "film": "Pd7Se2", "fit": 1}, "method": "One abrupt interface between two stoichiometric slabs in vacuum, at 0 K, with the film strained to the substrate. Indices are on the axes of each space group's standard setting. Each crystal was relaxed beforehand in r²SCAN+rVV10 in VASP. The learned potential PET-MAD ranked its faces and endings, and with D3 chose the arrangement, and but for magnetic metals and some other magnets set the film's thinning and inner displacements and each slab's far face, which DFT holds as they are. r²SCAN+rVV10 in our DFT code (PAW, 480 eV, dipole correction) relaxed up to 6 Å on each side of the interface, and the same atoms of each slab alone, for up to three pairs of endings. The values are those of the pair with the highest work of separation less the cost of its two cuts, which is the potential's less what the bare slabs gain in DFT. Band edges are those of the unstrained bulk crystals in HSE06, plus any spin–orbit shift, lined up by the atoms' potentials in each slab's middle, and followed to the interface along any field there. The spin–orbit shifts of ZnAs are from r²SCAN in VASP.", "check_against_measurements": {"summary": "The barriers were compared with published measurements on 249 pairs, whatever face was measured and with a pair's two barriers related by its measured gap, and were 0.45 eV off for electrons and 0.53 for holes (root mean square), with the largest misses on wide gaps. Their differences between two substrates under one metal beat predicting none, though for electrons only narrowly without the gaps of over 5 eV, but those between two metals on one substrate didn't: they were 0.44 eV off against 0.38, though 70% of those measured at 0.2 eV or more had the right sign. The works were compared with those of 62 pairs, mostly from liquid drops on ceramics or glass and then raised by 28% (the median by which the solid metals' calculated surface energies exceed their liquids' measured surface tensions), and were 0.76 J/m² too high on average, most of all on nitrides, SiC and diamond, and their differences were worse than predicting none (1.04 against 0.54 J/m²). The dipole is unchecked. Where two metals' barriers were calculated to differ by 0.65 eV or more, the measured difference was typically a third of that, so a ranking of metals is the calculation's, and may not hold in real contacts. The 25 electron barriers that were calculated at 0.6 eV or less, with 1.5 eV or more for holes, were 0.5 eV too low on average. About a fifth of the library was added after this comparison: most of its magnets, ordered alloys and semimetals, every crystal of over 24 atoms, and those with Pr, Nd or a noble gas. Eleven electron barriers with those metals, seven of them Cr's, were then 0.77 eV off, or 0.43 without Cr on BN, which was 2.2 eV too low. Three more were stopped unfinished.", "properties": {"electron barrier": {"bar": "missed, with an error in a change of substrate of 0.63 eV, against a bar of 0.40 and 1.31 for predicting no change", "least_change_taken_as_resolved": "0.65 eV"}, "hole barrier": {"bar": "missed, with an error in a change of substrate of 0.80 eV, against a bar of 0.40 and 1.71 for predicting no change", "least_change_taken_as_resolved": "0.8 eV"}}, "failed": {"a barrier's change between two metals on one substrate": "an error of 0.44 eV, against a bar of 0.40 and 0.38 for predicting no change", "work of separation": "an error in a change of 1.04 J/m², against a bar of 0.45 and 0.54 for predicting no change"}}, "known_limit": "Against measurements of liquid metals on crystals with a gap, this method's works of separation did worse than predicting no change. They are those of ideal, clean faces, and can be many times the measured ones, above all on diamond, SiC and nitrides.", "warnings": ["Nothing tests how far the two crystals would react in time, or whether this interface could be grown. Other faces, endings or oxygen contents can give very different values."], "caution": "Some of these results are doubtful; see the notes after them.", "substrate": {"formula": "ZnAs", "space_group": "Pbca", "lattice_lengths_A": [5.661, 7.215, 7.531], "face": "(100)", "cells_in_the_ending": 1, "outer_planes_before_relaxing": "As₂, Zn₂ at 0.6 Å, Zn₂ at 1.0 Å, As₂ at 1.6 Å", "on_the_relaxed_bare_face": "each element's outermost atom lies at a depth of 0.0 Å for As and 1.1 Å for Zn", "hse06_gap_eV": 0.91, "r2scan_rvv10_gap_without_spin_orbit_coupling_eV": 0.78, "spin_orbit_coupling_included": true, "bare_ionisation_energy_eV": 5.19, "bare_electron_affinity_eV": 4.28}, "film": {"formula": "Pd7Se2", "space_group": "P2_1/c", "lattice_lengths_A": [5.568, 5.364, 9.458], "face": "(10-1)", "cells_in_the_ending": 1, "outer_planes_before_relaxing": "Pd, Se at 0.5 Å, Pd₃ at 1.0 Å, Pd₃ at 1.4 Å", "on_the_relaxed_bare_face": "each element's outermost atom lies at a depth of 0.0 Å for Pd and 0.5 Å for Se", "note": "The lattice lengths are the unstrained crystal's, and the bare levels the strained film's.", "bare_work_function_eV": 4.83}, "fit": "2 cells of Pd₇Se₂(10-1) on 2 of ZnAs(100), with [101] along [011], in 108.7 Å² and 218 atoms; the film is strained by −0.4% and −4.6% in the plane and +3.8% along its normal", "values": {"electron_barrier_eV": 0.71, "hole_barrier_eV": 0.2, "work_of_separation_J_per_m2": 1.89, "shortest_distance_across_A": 2.42, "interface_dipole_eV": -0.17}, "standard_errors": {}, "definitions": {"electron_barrier_eV": "The substrate's conduction edge less the Fermi level.", "hole_barrier_eV": "The Fermi level less the substrate's valence edge.", "work_of_separation_J_per_m2": "The energy to part the interface into two relaxed slabs, with the film still strained.", "shortest_distance_across_A": "The shortest distance between an atom of the substrate and one of the film.", "interface_dipole_eV": "How far joining raises the film's levels against the substrate's, from where a common vacuum level puts them."}, "search": ["the learned potential PET-MAD, with D3's dispersion, relaxed 48 placings of 3 pairs of endings, and has a work of separation of 1.96 J/m² for this one", "ZnAs ends, before relaxing and in one cell of its face, in As₂, Zn₂ at 0.6 Å, Zn₂ at 1.0 Å, As₂ at 1.6 Å", "Pd₇Se₂ ends, before relaxing and in one cell of its face, in Pd, Se at 0.5 Å, Pd₃ at 1.0 Å, Pd₃ at 1.4 Å"], "other_endings": ["in the same DFT with Pd₇Se₂ ending in Se, Pd₃ at 0.5 Å, Pd₃ at 0.9 Å, Se at 1.4 Å, which ranks 0.34 J/m² behind: electron barrier 0.72 eV, hole barrier 0.19 eV, dipole +0.03 eV and work of separation 1.52 J/m², with a bare work function of 5.04 eV for Pd₇Se₂ and Pd–As nearest across (its joined cell's furthest atom, of Pd, moved 1.22 Å; less sure, for a rearranged joined cell)", "in the same DFT with Pd₇Se₂ ending in Se, Pd at 0.5 Å, Se at 1.0 Å, Pd₃ at 1.5 Å, which ranks 0.64 J/m² behind: electron barrier 0.83 eV, hole barrier 0.08 eV, dipole −0.21 eV and work of separation 1.35 J/m², with a bare work function of 4.91 eV for Pd₇Se₂ and Pd–As nearest across (its joined cell's furthest atom, of Pd, moved 1.40 Å; less sure, for charge in r²SCAN's own bands and a rearranged joined cell)"], "bonding": "shortest distance across 2.42 Å (Pd–As, the film's atom first); contacts within 1.17 times their covalent radii and 0.7 Å of both atoms' shortest: Pd–As 13.8 per nm² at 2.42–2.86 Å, Pd–Zn 15.6 per nm² at 2.44–2.88 Å, Se–Zn 2.8 per nm² at 2.51–2.80 Å", "structure": {"cell_A": [[7.215, 7.531, 0.0], [-7.215, 7.531, 0.0], [0.0, 0.0, 48.0]], "symbols": "As As Zn Zn Zn Zn As As As As Zn Zn Zn Zn As As As As Zn Zn Zn Zn As As As As Zn Zn Zn Zn As As As As Zn Zn Zn Zn As As As As Zn Zn Zn Zn As As As As Zn Zn Zn Zn As As As As Zn Zn Zn Zn As As As As Zn Zn Zn Zn As As As As Zn Zn Zn Zn As As As As Zn Zn Zn Zn As As As As Zn Zn Zn Zn As As As As Zn Zn Zn Zn As As As As Zn Zn Zn Zn As As As As Zn Zn Zn Zn As As As As Zn Zn Zn Zn As As Se Pd Pd Pd Pd Pd Pd Se Pd Se Pd Pd Pd Pd Pd Pd Se Pd Se Pd Pd Pd Pd Pd Pd Se Pd Se Pd Pd Pd Pd Pd Pd Se Pd Se Pd Pd Pd Pd Pd Pd Se Pd Se Pd Pd Pd Pd Pd Pd Se Pd Se Pd Pd Pd Pd Pd Pd Se Pd Se Pd Pd Pd Pd Pd Pd Se Pd Se Pd Pd Pd Pd Pd Pd Se Pd Se Pd Pd Pd Pd Pd Pd Se Pd", "substrate_atoms": 128, "positions_from_the_learned_potential_A": [[4.18, 4.56, 6.68], [-0.57, 8.33, 6.69], [0.92, 2.31, 7.79], [2.69, 6.08, 7.78], [-1.1, 12.46, 8.09], [-2.5, 8.69, 8.1], [-4.06, 10.62, 8.36], [0.46, 6.85, 8.36], [4.13, 6.82, 9.74], [-0.52, 10.59, 9.74], [0.83, 0.99, 10.37], [2.78, 4.75, 10.37], [-0.83, 14.05, 10.7], [-2.77, 10.29, 10.7], [-4.14, 8.31, 11.33], [0.54, 4.55, 11.33], [4.14, 4.53, 12.57], [-0.53, 8.3, 12.57], [0.84, 2.76, 13.13], [2.77, 6.53, 13.13], [-0.84, 12.3, 13.57], [-2.77, 8.54, 13.57], [-4.14, 10.53, 14.13], [0.53, 6.77, 14.13], [4.14, 6.77, 15.4], [-0.53, 10.53, 15.4], [0.84, 1.0, 15.96], [2.77, 4.77, 15.96], [-0.84, 14.06, 16.4], [-2.77, 10.29, 16.4], [-4.14, 8.3, 16.96], [0.53, 4.53, 16.96], [4.14, 4.53, 18.23], [-0.53, 8.3, 18.23], [0.84, 2.76, 18.79], [2.77, 6.53, 18.79], [-0.84, 12.3, 19.23], [-2.77, 8.54, 19.23], [-4.14, 10.53, 19.79], [0.53, 6.77, 19.79], [4.14, 6.77, 21.06], [-0.53, 10.53, 21.06], [0.84, 1.0, 21.62], [2.77, 4.77, 21.62], [-0.84, 14.06, 22.06], [-2.77, 10.29, 22.06], [-4.14, 8.3, 22.62], [0.53, 4.53, 22.62], [4.09, 4.52, 23.85], [-0.47, 8.25, 24.02], [0.85, 2.76, 24.38], [2.75, 6.51, 24.41], [-0.88, 12.34, 24.77], [-2.7, 8.6, 24.93], [-4.16, 10.49, 25.4], [0.57, 6.58, 25.49], [4.05, 6.85, 26.83], [-0.85, 10.71, 26.72], [1.07, 1.27, 26.97], [3.08, 4.5, 27.25], [6.45, 6.91, 27.39], [-2.51, 10.0, 28.58], [-4.17, 8.27, 28.3], [0.85, 4.33, 28.38], [-3.04, 4.56, 6.68], [-0.57, 0.8, 6.69], [0.92, 9.84, 7.79], [-4.52, 6.08, 7.78], [-1.1, 4.93, 8.09], [4.72, 8.69, 8.1], [3.15, 10.62, 8.36], [0.46, 14.38, 8.36], [-3.09, 6.82, 9.74], [-0.52, 3.06, 9.74], [0.83, 8.52, 10.37], [-4.43, 4.75, 10.37], [-0.83, 6.52, 10.7], [4.44, 10.29, 10.7], [3.08, 8.31, 11.33], [0.54, 12.08, 11.33], [-3.07, 4.53, 12.57], [-0.53, 0.76, 12.57], [0.84, 10.29, 13.13], [-4.44, 6.53, 13.13], [-0.84, 4.77, 13.57], [4.44, 8.54, 13.57], [3.07, 10.53, 14.13], [0.53, 14.3, 14.13], [-3.07, 6.77, 15.4], [-0.53, 3.0, 15.4], [0.84, 8.54, 15.96], [-4.44, 4.77, 15.96], [-0.84, 6.53, 16.4], [4.44, 10.29, 16.4], [3.07, 8.3, 16.96], [0.53, 12.06, 16.96], [-3.07, 4.53, 18.23], [-0.53, 0.76, 18.23], [0.84, 10.29, 18.79], [-4.44, 6.53, 18.79], [-0.84, 4.77, 19.23], [4.44, 8.54, 19.23], [3.07, 10.53, 19.79], [0.53, 14.3, 19.79], [-3.07, 6.77, 21.06], [-0.53, 3.0, 21.06], [0.84, 8.54, 21.62], [-4.44, 4.77, 21.62], [-0.84, 6.53, 22.06], [4.44, 10.29, 22.06], [3.07, 8.3, 22.62], [0.53, 12.06, 22.62], [-3.12, 4.49, 23.87], [-0.55, 0.78, 23.87], [0.88, 10.26, 24.41], [-4.35, 6.57, 24.42], [-0.91, 4.76, 24.88], [4.44, 8.55, 24.87], [3.06, 10.49, 25.46], [0.57, 14.3, 25.37], [-3.05, 6.8, 26.68], [-0.57, 3.07, 26.79], [0.6, 9.2, 27.96], [-4.3, 4.76, 27.04], [-1.09, 6.87, 28.11], [-1.83, 2.29, 28.77], [3.12, 8.79, 28.07], [0.65, 12.08, 28.17], [-4.68, 7.09, 41.32], [0.2, 13.57, 40.71], [-1.55, 11.29, 40.55], [-2.41, 6.82, 40.49], [-3.5, 9.42, 40.34], [-4.49, 4.85, 40.36], [1.07, 10.12, 40.04], [-0.36, 8.12, 40.69], [-2.03, 4.31, 39.33], [0.04, 11.98, 38.86], [-1.18, 9.14, 38.56], [-3.31, 7.5, 38.07], [3.03, 10.59, 38.08], [-5.32, 5.66, 37.8], [1.45, 8.19, 37.82], [-0.7, 6.45, 37.71], [-3.01, 5.13, 37.27], [0.69, 10.74, 36.81], [-2.66, 9.09, 36.32], [-5.07, 7.71, 35.79], [0.17, 13.28, 35.66], [-0.43, 8.43, 35.63], [-1.52, 11.03, 35.33], [-2.59, 6.66, 35.33], [2.79, 12.07, 35.14], [1.52, 9.6, 34.67], [-0.1, 6.03, 34.23], [-5.45, 6.28, 33.7], [0.5, 11.39, 33.33], [-1.2, 9.09, 33.15], [-2.45, 4.89, 33.2], [-3.46, 7.46, 32.84], [3.05, 10.3, 32.71], [1.37, 8.12, 32.54], [-1.16, 6.77, 32.18], [-4.78, 5.29, 31.59], [-0.7, 10.62, 31.25], [-2.99, 9.49, 31.0], [-5.23, 7.89, 30.49], [1.54, 10.59, 30.02], [-0.08, 12.85, 30.43], [-0.42, 8.43, 30.11], [-2.75, 6.86, 30.06], [-3.72, 4.63, 29.49], [1.37, 6.79, 27.87], [-1.08, 3.32, 41.32], [3.81, 9.81, 40.71], [2.05, 7.52, 40.55], [1.19, 3.05, 40.49], [0.11, 5.65, 40.34], [-0.88, 1.09, 40.36], [4.68, 6.36, 40.04], [3.25, 4.35, 40.69], [-5.64, 8.08, 39.33], [3.65, 8.22, 38.86], [2.43, 5.38, 38.56], [0.3, 3.73, 38.07], [-0.58, 14.36, 38.08], [-1.71, 1.9, 37.8], [-2.16, 11.96, 37.82], [-4.31, 10.22, 37.71], [0.6, 1.36, 37.27], [4.29, 6.97, 36.81], [0.95, 5.33, 36.32], [-1.46, 3.95, 35.79], [3.78, 9.52, 35.66], [3.18, 4.66, 35.63], [2.08, 7.26, 35.33], [1.02, 2.89, 35.33], [6.4, 8.31, 35.14], [5.09, 5.87, 34.72], [-3.75, 9.81, 34.22], [-1.9, 2.48, 33.69], [4.03, 7.62, 33.36], [2.33, 5.47, 32.99], [-6.03, 8.63, 33.06], [0.05, 3.69, 32.79], [-0.55, 13.93, 32.87], [-2.39, 11.82, 32.65], [2.37, 3.14, 32.17], [5.99, 8.75, 31.72], [2.24, 6.68, 30.7], [-0.21, 5.52, 30.2], [-2.1, 3.59, 30.82], [4.65, 6.31, 30.77], [3.5, 8.8, 30.47], [3.01, 4.18, 29.84], [0.52, 2.73, 30.15], [6.89, 7.68, 29.72], [-1.92, 12.43, 28.35]], "relaxed_positions_A": [[4.18, 4.56, 6.68], [-0.57, 8.33, 6.69], [0.92, 2.31, 7.79], [2.69, 6.08, 7.78], [-1.1, 12.46, 8.09], [-2.5, 8.69, 8.1], [-4.06, 10.62, 8.36], [0.46, 6.85, 8.36], [4.13, 6.82, 9.74], [-0.52, 10.59, 9.74], [0.83, 0.99, 10.37], [2.78, 4.75, 10.37], [-0.83, 14.05, 10.7], [-2.77, 10.29, 10.7], [-4.14, 8.31, 11.33], [0.54, 4.55, 11.33], [4.14, 4.53, 12.57], [-0.53, 8.3, 12.57], [0.84, 2.76, 13.13], [2.77, 6.53, 13.13], [-0.84, 12.3, 13.57], [-2.77, 8.54, 13.57], [-4.14, 10.53, 14.13], [0.53, 6.77, 14.13], [4.14, 6.77, 15.4], [-0.53, 10.53, 15.4], [0.84, 1.0, 15.96], [2.77, 4.77, 15.96], [-0.84, 14.06, 16.4], [-2.77, 10.29, 16.4], [-4.14, 8.3, 16.96], [0.53, 4.53, 16.96], [4.14, 4.53, 18.23], [-0.53, 8.3, 18.23], [0.84, 2.76, 18.79], [2.77, 6.53, 18.79], [-0.84, 12.3, 19.23], [-2.77, 8.54, 19.23], [-4.14, 10.53, 19.79], [0.53, 6.77, 19.79], [4.14, 6.77, 21.06], [-0.53, 10.53, 21.06], [0.84, 1.0, 21.62], [2.77, 4.77, 21.62], [-0.84, 14.06, 22.06], [-2.77, 10.29, 22.06], [-4.14, 8.3, 22.62], [0.53, 4.53, 22.62], [4.12, 4.52, 23.85], [-0.49, 8.25, 24.0], [0.83, 2.76, 24.38], [2.77, 6.51, 24.42], [-0.85, 12.29, 24.81], [-2.7, 8.61, 25.0], [-4.18, 10.51, 25.4], [0.58, 6.59, 25.44], [4.05, 6.82, 26.84], [-0.88, 10.65, 26.74], [1.08, 1.25, 26.96], [3.06, 4.51, 27.29], [6.46, 6.9, 27.4], [-2.63, 10.04, 28.58], [-4.2, 8.24, 28.33], [0.81, 4.35, 28.43], [-3.04, 4.56, 6.68], [-0.57, 0.8, 6.69], [0.92, 9.84, 7.79], [-4.52, 6.08, 7.78], [-1.1, 4.93, 8.09], [4.72, 8.69, 8.1], [3.15, 10.62, 8.36], [0.46, 14.38, 8.36], [-3.09, 6.82, 9.74], [-0.52, 3.06, 9.74], [0.83, 8.52, 10.37], [-4.43, 4.75, 10.37], [-0.83, 6.52, 10.7], [4.44, 10.29, 10.7], [3.08, 8.31, 11.33], [0.54, 12.08, 11.33], [-3.07, 4.53, 12.57], [-0.53, 0.76, 12.57], [0.84, 10.29, 13.13], [-4.44, 6.53, 13.13], [-0.84, 4.77, 13.57], [4.44, 8.54, 13.57], [3.07, 10.53, 14.13], [0.53, 14.3, 14.13], [-3.07, 6.77, 15.4], [-0.53, 3.0, 15.4], [0.84, 8.54, 15.96], [-4.44, 4.77, 15.96], [-0.84, 6.53, 16.4], [4.44, 10.29, 16.4], [3.07, 8.3, 16.96], [0.53, 12.06, 16.96], [-3.07, 4.53, 18.23], [-0.53, 0.76, 18.23], [0.84, 10.29, 18.79], [-4.44, 6.53, 18.79], [-0.84, 4.77, 19.23], [4.44, 8.54, 19.23], [3.07, 10.53, 19.79], [0.53, 14.3, 19.79], [-3.07, 6.77, 21.06], [-0.53, 3.0, 21.06], [0.84, 8.54, 21.62], [-4.44, 4.77, 21.62], [-0.84, 6.53, 22.06], [4.44, 10.29, 22.06], [3.07, 8.3, 22.62], [0.53, 12.06, 22.62], [-3.11, 4.49, 23.87], [-0.56, 0.77, 23.87], [0.88, 10.24, 24.41], [-4.32, 6.58, 24.45], [-0.92, 4.75, 24.91], [4.44, 8.53, 24.92], [3.05, 10.49, 25.46], [0.58, 14.29, 25.36], [-3.01, 6.79, 26.73], [-0.57, 3.07, 26.81], [0.6, 9.19, 28.05], [-4.31, 4.74, 27.1], [-1.08, 6.89, 28.23], [-1.85, 2.29, 28.78], [3.11, 8.77, 28.08], [0.63, 12.04, 28.18], [-4.7, 7.08, 41.37], [0.18, 13.56, 40.76], [-1.57, 11.28, 40.6], [-2.43, 6.81, 40.54], [-3.51, 9.41, 40.39], [-4.51, 4.84, 40.41], [1.05, 10.11, 40.09], [-0.37, 8.11, 40.74], [-2.05, 4.3, 39.39], [0.03, 11.97, 38.92], [-1.19, 9.13, 38.61], [-3.33, 7.49, 38.12], [3.01, 10.58, 38.14], [-5.34, 5.65, 37.86], [1.43, 8.18, 37.88], [-0.72, 6.44, 37.76], [-3.02, 5.12, 37.32], [0.67, 10.73, 36.87], [-2.68, 9.08, 36.37], [-5.09, 7.7, 35.85], [0.15, 13.27, 35.72], [-0.44, 8.42, 35.69], [-1.54, 11.02, 35.38], [-2.6, 6.65, 35.38], [2.78, 12.06, 35.19], [1.52, 9.62, 34.77], [-0.13, 6.05, 34.28], [-5.45, 6.29, 33.75], [0.54, 11.34, 33.31], [-1.21, 9.13, 33.19], [-2.45, 4.91, 33.21], [-3.47, 7.5, 32.92], [3.11, 10.3, 32.72], [1.39, 8.18, 32.66], [-1.18, 6.81, 32.24], [-4.78, 5.29, 31.66], [-0.71, 10.65, 31.26], [-2.97, 9.55, 31.02], [-5.2, 7.9, 30.58], [1.57, 10.58, 30.04], [-0.06, 12.89, 30.44], [-0.34, 8.42, 30.24], [-2.72, 6.85, 30.17], [-3.71, 4.63, 29.57], [1.36, 6.78, 27.8], [-1.09, 3.31, 41.37], [3.79, 9.8, 40.76], [2.04, 7.51, 40.6], [1.18, 3.04, 40.54], [0.1, 5.64, 40.39], [-0.9, 1.08, 40.41], [4.66, 6.35, 40.09], [3.24, 4.34, 40.74], [-5.66, 8.06, 39.39], [3.63, 8.21, 38.92], [2.42, 5.37, 38.61], [0.28, 3.72, 38.12], [-0.6, 14.34, 38.14], [-1.73, 1.89, 37.86], [-2.17, 11.95, 37.88], [-4.33, 10.21, 37.76], [0.59, 1.35, 37.32], [4.28, 6.96, 36.87], [0.93, 5.32, 36.37], [-1.48, 3.94, 35.85], [3.76, 9.51, 35.72], [3.16, 4.65, 35.69], [2.07, 7.25, 35.38], [1.0, 2.88, 35.38], [6.38, 8.3, 35.19], [5.09, 5.85, 34.78], [-3.77, 9.82, 34.28], [-1.89, 2.47, 33.72], [4.06, 7.59, 33.39], [2.3, 5.48, 33.06], [-6.04, 8.64, 33.09], [0.06, 3.73, 32.85], [-0.52, 13.89, 32.89], [-2.41, 11.85, 32.7], [2.39, 3.15, 32.24], [6.01, 8.73, 31.76], [2.25, 6.72, 30.83], [-0.18, 5.54, 30.28], [-2.04, 3.58, 30.84], [4.66, 6.32, 30.79], [3.55, 8.8, 30.47], [2.97, 4.22, 29.86], [0.57, 2.74, 30.23], [6.94, 7.71, 29.73], [-1.9, 12.42, 28.38]], "largest_force_eV_per_A": 0.021}, "notes_on_the_results": {"warnings": ["The joined cell has rearranged, moving an atom of Zn in ZnAs by 1.5 Å and an atom of Pd in Pd₇Se₂ by 1.8 Å, and another search could end elsewhere.", "The crystals have begun to react or mix, and the values include that. These atoms have lost at least half of their shortest bonds to their own crystal, and are bonded to the other: 1 Zn of ZnAs (from Zn to Pd) and 1 Pd of Pd₇Se₂ (from Pd to Zn).", "The comparison with measurements had no search of the whole zone, and took every spin–orbit shift from r²SCAN, so it doesn't test how the edges of ZnAs are found here."]}, "run_times": ["structure search with the learned potential PET-MAD and D3 (218 atoms): 711 s on 16 vCPUs (AMD EPYC).", "r²SCAN+rVV10 potentials and edges of a bulk crystal in our DFT code (16 atoms): 7 s on 16 vCPUs (AMD EPYC).", "HSE06 band edges of a bulk crystal in our DFT code (16 atoms): 13 s on 16 vCPUs (AMD EPYC).", "r²SCAN+rVV10 relaxation of a slab in our DFT code, 8 runs (90 to 218 atoms): 138 to 3,874 s each on 16 vCPUs (AMD EPYC, Intel Xeon).", "r²SCAN+rVV10 single point of a slab in our DFT code, 3 runs (218 atoms): 756 to 1,025 s each on 60 vCPUs (AMD EPYC, Intel Xeon).", "r²SCAN+rVV10 single point of a slab in our DFT code, 4 runs (90 to 128 atoms): 251 to 425 s each on 16 vCPUs (Intel Xeon).", "HSE06 band edges of ZnAs, at listed points and over the zone, in our DFT code (16 atoms): 15 s on 16 vCPUs (AMD EPYC)."]}